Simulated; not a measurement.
{"formula": "KEuGeSe4", "space_group": "P2_1/m", "property": "Bader charges", "method": {"name": "r²SCAN+rVV10, with Bader's analysis of the density", "program": "our DFT code", "known_error": "In our tests on over 100 crystals, our DFT code's and VASP's mean charges of an element differed by 0.01 e in the median, and by about 0.3 e at most, in perchlorates, where our DFT code's match a calculation with all the electrons."}, "notes": ["Sites are numbered by element in the order of the structure's list, and are given only where an element's atoms differ by 0.05 e or more.", "A Bader charge is not an oxidation state: in a salt it's usually smaller, and in an alloy it also counts how the atoms share the space.", "Our own script averages the atoms' charges, and gives any maximum of the density on a bond between two like atoms of a non-metal or metalloid to those atoms.", "Electrons between the atoms, as in an electride, count as an atom's unless the density has a maximum there.", "The remaining notes are on the crystal's structure and ground state.", "r²SCAN can make the volume of a compound of divalent Eu 5% too small."], "caution": "The crystal's structure or ground state is in some doubt; see the notes after the results.", "structure": {"cell": {"a": 7.125, "b": 6.376, "c": 9.065, "beta": 107.09}, "sites": [["K", "2e", 0.238, 0.25, 0.4401], ["Eu", "2e", 0.2556, 0.25, 0.9423], ["Ge", "2e", 0.7343, 0.25, 0.8153], ["Se", "2e", 0.9085, 0.25, 0.078], ["Se", "2e", 0.9213, 0.25, 0.646], ["Se", "4f", 0.49, 0.5152, 0.7683]], "relaxed_in": "r²SCAN+rVV10", "starting_structure": "a guess, made by putting other elements into another crystal's structure, and relaxing or resizing it with learned potentials"}, "values": {"mean_charges_e": {"K": 0.83, "Eu": 1.63, "Ge": 0.98, "Se": -0.86}, "charges_of_unlike_sites_e": {"Se1": -0.94, "Se2": -0.92, "Se3": -0.79}, "mean_basin_volumes_Å3": {"K": 21.5, "Eu": 19.6, "Ge": 14.9, "Se": 35.2}}, "ground_state": {"method": "r²SCAN+rVV10", "program": "our DFT code", "energy_above_hull_meV_per_atom": 13, "magnetic_order": "antiferromagnetic", "kind_of_order_is_decided_in_this_method": false}, "notes_on_the_results": {"notes": ["The remaining notes are on the crystal's structure and ground state.", "The crystal's relaxation began in space group P2_1 with 14 atoms in the primitive cell, and ended within 0.03 Å of the higher symmetry of space group P2_1/m.", "The magnetic order is undecided, since the lowest states are too close to rank with confidence.", "r²SCAN puts europium's filled 4f states too high, which often closes a gap. In that functional the crystal's electrons nearly fill whole bands, so the real one may well be a semiconductor.", "r²SCAN+rVV10 can choose the wrong magnetic order in a metal."]}, "run_times": {"this_property": ["Our DFT code, r²SCAN+rVV10 single point with Bader charges (28 atoms, 120 k-points, spin-polarised): 7.2 min on 16 vCPUs (Intel Xeon)."]}}